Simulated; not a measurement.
{"material": "amorphous Si₃₉Al₃₇La₂₄ oxynitride with 35% N", "family": "silicate, aluminate and oxynitride glasses", "design": {"Al": 37, "Mg": 0, "Sr": 0, "La": 24, "Y": 0, "Sc": 0, "Ta": 0, "Ti": 0, "nitrogen": 35}, "nominal_atomic_percent": {"Si": 15.97, "Al": 15.15, "La": 9.83, "O": 38.39, "N": 20.67}, "method": "One small cell of this glass, which a learned potential quenched from the melt. r²SCAN in the DFT code relaxed the atoms without spin, in a cell whose volume the potential had set, and HSE06 was run on the result. A gap lies between a cell's highest filled and lowest empty levels at Γ, so tail and defect states count. The formation energy is from the elements' crystals and O₂ and N₂ molecules, with no correction. The quench is many orders of magnitude faster than any real melt's, and the glass has no hydrogen or pores, so a deposited film may be denser or lighter. This composition may crystallise, unmix or lose nitrogen when it is really melted.", "check_against_measurements": "None of these values has been checked against measurements.", "atoms_in_the_cell": {"Al": 11, "La": 7, "N": 16, "O": 29, "Si": 13}, "shows_crystalline_order": false, "formation_energy_ev_per_atom": -2.496, "r2scan_gap_ev": 3.395, "hse06_gap_ev": 4.319, "relaxation": {"converged": true, "steps": 8, "energy_change_ev": -0.142, "largest_force_left_ev_per_angstrom": 0.031}, "structure_from_the_learned_potential": {"cubic_cell_side_angstrom": 10.005, "positions_angstrom": {"Al": [[2.689, 5.221, 8.371], [9.764, 4.08, 7.353], [8.544, 9.39, 9.718], [3.697, 8.04, 6.264], [9.792, 1.847, 5.005], [6.852, 3.597, 2.4], [9.976, 3.226, 1.929], [7.91, 2.667, 9.717], [1.957, 5.04, 3.511], [7.511, 3.979, 5.286], [1.097, 2.543, 9.087]], "La": [[4.529, 4.961, 5.306], [8.859, 6.548, 2.754], [6.791, 1.427, 7.027], [3.969, 8.238, 2.708], [1.564, 8.429, 8.699], [3.449, 1.881, 1.452], [8.002, 0.156, 2.783]], "N": [[6.734, 5.205, 6.472], [6.814, 6.273, 8.713], [3.371, 9.279, 7.464], [8.99, 3.171, 5.961], [4.929, 1.224, 8.782], [7.455, 0.866, 9.978], [3.91, 1.599, 3.835], [6.175, 0.107, 4.913], [6.012, 2.874, 5.331], [1.819, 7.51, 1.33], [5.418, 6.752, 1.187], [2.646, 6.485, 6.793], [7.692, 7.969, 6.334], [0.758, 4.94, 2.04], [3.65, 5.675, 3.045], [3.158, 5.054, 0.341]], "O": [[5.354, 4.0, 1.604], [9.193, 9.346, 8.077], [5.161, 7.589, 5.369], [1.418, 1.357, 5.206], [2.254, 9.938, 2.089], [7.188, 8.017, 3.658], [7.489, 4.696, 3.63], [9.206, 5.771, 7.34], [8.94, 0.276, 5.543], [0.867, 6.063, 4.535], [8.254, 3.459, 1.262], [9.516, 2.091, 3.242], [9.369, 2.848, 8.731], [1.503, 3.877, 7.945], [3.556, 1.948, 6.552], [6.734, 3.473, 8.673], [6.016, 8.737, 9.236], [0.446, 8.099, 6.287], [1.196, 6.098, 9.251], [2.462, 3.71, 4.674], [6.469, 1.951, 2.914], [1.116, 2.492, 0.826], [4.447, 4.775, 7.873], [7.916, 7.94, 0.636], [2.17, 1.2, 8.767], [2.607, 8.081, 4.799], [5.086, 0.084, 1.315], [9.891, 8.686, 2.946], [0.112, 9.533, 0.524]], "Si": [[5.794, 0.258, 9.855], [9.083, 8.956, 6.485], [4.415, 5.38, 1.492], [6.536, 8.461, 5.094], [3.538, 0.89, 7.85], [7.718, 6.419, 7.201], [6.448, 7.33, 0.003], [1.023, 8.927, 1.789], [5.543, 1.594, 4.289], [6.063, 4.846, 8.078], [2.821, 2.097, 5.052], [1.548, 7.076, 5.596], [1.705, 5.868, 0.823]]}}, "structure_relaxed_by_dft": {"cubic_cell_side_angstrom": 10.005, "positions_angstrom": {"Al": [[2.686, 5.23, 8.408], [9.772, 4.069, 7.343], [8.551, 9.383, 9.709], [3.724, 8.051, 6.289], [9.79, 1.819, 4.982], [6.861, 3.61, 2.386], [9.965, 3.21, 1.937], [7.917, 2.659, 9.702], [1.954, 5.028, 3.528], [7.526, 3.964, 5.283], [1.103, 2.546, 9.103]], "La": [[4.513, 4.931, 5.341], [8.971, 6.584, 2.818], [6.875, 1.412, 7.009], [3.935, 8.217, 2.705], [1.578, 8.432, 8.686], [3.494, 1.896, 1.415], [7.882, 0.13, 2.71]], "N": [[6.743, 5.198, 6.459], [6.83, 6.275, 8.702], [3.38, 9.296, 7.477], [9.005, 3.15, 5.955], [4.904, 1.238, 8.815], [7.45, 0.859, 9.95], [3.908, 1.667, 3.844], [6.161, 0.092, 4.887], [6.045, 2.834, 5.379], [1.735, 7.488, 1.419], [5.365, 6.767, 1.141], [2.65, 6.519, 6.84], [7.713, 7.949, 6.299], [0.748, 4.921, 2.076], [3.644, 5.663, 3.052], [3.134, 5.059, 0.352]], "O": [[5.357, 4.008, 1.595], [9.178, 9.317, 8.064], [5.182, 7.554, 5.403], [1.411, 1.312, 5.176], [2.266, 9.947, 2.026], [7.166, 8.0, 3.635], [7.522, 4.679, 3.626], [9.21, 5.761, 7.317], [8.924, 0.284, 5.571], [0.885, 6.101, 4.541], [8.253, 3.442, 1.246], [9.487, 2.066, 3.231], [9.378, 2.815, 8.714], [1.503, 3.88, 7.952], [3.528, 1.968, 6.545], [6.758, 3.47, 8.65], [6.022, 8.741, 9.201], [0.473, 8.13, 6.273], [1.184, 6.123, 9.282], [2.395, 3.708, 4.704], [6.457, 1.979, 2.934], [1.124, 2.499, 0.84], [4.467, 4.782, 7.895], [7.906, 7.951, 0.646], [2.175, 1.211, 8.777], [2.64, 8.087, 4.818], [5.145, 0.044, 1.328], [9.863, 8.786, 2.951], [0.111, 9.552, 0.505]], "Si": [[5.789, 0.247, 9.837], [9.094, 8.95, 6.468], [4.408, 5.38, 1.495], [6.528, 8.437, 5.076], [3.534, 0.918, 7.85], [7.723, 6.407, 7.181], [6.439, 7.338, 9.997], [1.001, 8.966, 1.787], [5.532, 1.606, 4.299], [6.079, 4.84, 8.066], [2.788, 2.095, 5.054], [1.581, 7.104, 5.609], [1.678, 5.865, 0.845]]}}, "run_times": ["a learned potential's quench at 7 K/ps in LAMMPS, 4 melts to a run, 4 runs (398 to 403 atoms): 4,410 to 5,894 s each on 4 vCPUs (AMD EPYC).", "a learned potential's quench of 6 small cells in LAMMPS (78 atoms): 483 s on 4 vCPUs (AMD EPYC).", "r²SCAN relaxation, 6 runs (76 to 83 atoms): 25 to 71 s each on 16 vCPUs (AMD EPYC).", "r²SCAN single point, 6 runs (76 to 83 atoms): 6 to 14 s each on 16 vCPUs (AMD EPYC).", "HSE06 single point, 6 runs (76 to 83 atoms): 13 to 30 s each on 16 vCPUs (AMD EPYC)."]}